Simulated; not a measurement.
{"formula": "Ca2Pd9Ga3", "space_group": "C2/c", "property": "Bader charges", "method": {"name": "r²SCAN, with Bader's analysis of the density", "program": "our DFT code", "known_error": "In our tests on over 100 crystals, our DFT code's and VASP's mean charges of an element differed by 0.01 e in the median, and by about 0.3 e at most, in perchlorates, where our DFT code's match a calculation with all the electrons."}, "notes": ["Sites are numbered by element in the order of the structure's list, and are given only where an element's atoms differ by 0.05 e or more.", "A Bader charge is not an oxidation state: in a salt it's usually smaller, and in an alloy it also counts how the atoms share the space.", "Our own script averages the atoms' charges, and gives any maximum of the density on a bond between two like atoms of a non-metal or metalloid to those atoms.", "Electrons between the atoms, as in an electride, count as an atom's unless the density has a maximum there."], "values": {"mean_charges_e": {"Ca": 1.41, "Pd": -0.48, "Ga": 0.5}, "charges_of_unlike_sites_e": {"Pd1": -0.44, "Pd2": -0.54, "Pd3": -0.39, "Pd4": -0.44, "Pd5": -0.56}, "mean_basin_volumes_Å3": {"Ca": 12.6, "Pd": 18.7, "Ga": 13.0}}, "structure": {"cell": {"a": 13.306, "b": 7.673, "c": 10.093, "beta": 115.65}, "sites": [["Ca", "8f", 0.1698, 0.0865, 0.2486], ["Pd", "4e", 0, 0.3727, 0.25], ["Pd", "8f", 0.0575, 0.0798, 0.9207], ["Pd", "8f", 0.0984, 0.4142, 0.0433], ["Pd", "8f", 0.1047, 0.317, 0.7466], ["Pd", "8f", 0.2267, 0.4147, 0.4261], ["Ga", "4c", 0.25, 0.25, 0], ["Ga", "8f", 0.0859, 0.238, 0.4982]], "relaxed_in": "r²SCAN", "starting_structure": "a guess, made by putting other elements into another crystal's structure, and relaxing or resizing it with learned potentials"}, "ground_state": {"method": "r²SCAN", "program": "our DFT code", "energy_above_hull_meV_per_atom": 0, "magnetic_order": "none"}, "run_times": {"this_property": ["Our DFT code, r²SCAN single point with Bader charges (28 atoms, 200 k-points): 68 s on 16 vCPUs (Intel Xeon)."]}}